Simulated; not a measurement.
{"reaction": "NbCl5 + SiH4 → Nb(SiH3)Cl4 + HCl", "what": "Silylation in the gas: the SiH3 of SiH4 takes the place of Cl on Nb, and that leaves with its H.", "about": "One reaction of two uncharged molecules in the gas. The first is a precursor for atomic layer or chemical vapour deposition, a fragment of one or the product of its earlier exchanges, and the other a co-reactant, etchant, by-product or radical that it may meet. Such reactions run where doses overlap, and are only analogues of those on a surface. The reaction was listed by rule, so the same pair may react faster in another way, and its molecules may never have been made. Each is taken as a monomer, though some, such as BH3 and many of Al's, dimerise. Formulas show which atoms are joined, and no multiple bonds.", "method": {"program": "PySCF 2.15.1, in Gaussian basis sets with density fitting. Elements beyond Kr have scalar-relativistic core potentials, and lighter ones no relativity.", "search": "The learned potential OrbMol-v2 searched each molecule's shapes, conformers and spins. It sought the path from random guesses with the bonds half made, and by drawing the free molecules together, and followed each saddle down on both sides. Isomers of one complex are taken to interconvert freely.", "structures": "The lowest few forms of each molecule and the lowest path's saddles were relaxed in ωB97X-D3(BJ), in def2-TZVP with def2-SVP on C and H. So were that path's intermediates, and the reactants' complex and the deepest one where the potential binds them by over 34 kJ/mol, in one whole spin. That functional also gave the harmonic vibrations (by finite differences), the dipoles, the Mayer bond orders and the Hirshfeld charges, whose free atoms are spherical, spin-restricted Hartree–Fock ones.", "energies": "Single points on those structures in def2-TZVPD, with no counterpoise correction. ωB97M-V is the main method, and each molecule has the spin that is lowest in it. Open shells are unrestricted, and so is a singlet saddle, pair's complex or molecule with a partly filled d shell, where ωB97X-D3(BJ) finds that lower. Those states were tested for stability only in that functional, from which the others start. The d⁰ molecules of Cr, Ru and Os were tested too, unless a doubt says otherwise, but are taken as open shells only where all four functionals prefer that by 8 kJ/mol or more, since exact exchange favours it. Other singlet molecules are restricted and untested. r²SCAN has no exact exchange, and usually puts barriers too low. Spin–orbit coupling is left out, but for the levels of free O, OH and halogen atoms, which are from separate first-order PBE0 runs in our DFT code.", "CCSD(T)": "On restricted Hartree–Fock orbitals with a frozen core, in def2-TZVPP, plus MP2's change on going to def2-QZVPP. It isn't extrapolated to a complete basis. Transition metals' outer s and p shells, and the d shells of Ga to Br and In to I, are correlated in these valence bases with no counterpoise correction, which overbinds their saddles and complexes (by up to 26 kJ/mol, or 39%, in a few tests in MP2).", "thermal_terms": "Ideal gases at 1 bar, of rigid rotors with unscaled harmonic vibrations, each in one conformer. The entropy of modes under about 100 cm⁻¹ is damped by Grimme's formula. All the methods share these terms.", "rates": "Transition-state theory from the free reactants over each saddle, with Eckart's tunnelling. That is in series with their meeting, as hard spheres 5 Å across, and with the products' parting, by detailed balance with such a meeting (or for a single product, with its falling apart at kT/h). They're forward rates, in the limit of high pressure, with any complex in a steady state. An error of 10 kJ/mol changes one eightfold at 300 °C. The shared entropies' error can be tenfold too, and isn't in the spread."}, "known_errors": ["Against measurements on small molecules, ωB97M-V missed three of our five marks. Its reaction enthalpies are off by 7 kJ/mol on average (8%) in 27 cases with no transition metal, which passed, and by 20 (24%) in 14 with one, which missed. Its 16 rates of abstraction are off threefold on average, which passed. Its 12 other rates are off twentyfold, and their changes between like cases by 106%, which missed. The worst are its only two of transition metals: Ti(NMe2)4 with NH3 is ten million times too slow, for no known reason, and Fe(CO)4 with H2, which changes spin, 20,000 times too fast. Its 20 activation energies are off by 7 kJ/mol (42%), which missed. In that order CCSD(T), which lacks that Ti case, is off by 6%, 16%, elevenfold, eightfold and 21%. Four more cases have no calculated rate. Nearly all the rates are of silanes and germanes, and none is of Mo, W, Ru, Rh or Ir, nor of an exchange between centres, a silylation, an addition to an oxo or a transfer of O.", "In 47 random cases with a rate, most of them small, a separate search from other random starts gave one over ten times higher in 1 (2%), by 300,000 times, and over ten times lower in 2.", "DFT refines only the potential's lowest saddle for a stage, unless that fails. "], "molecules": {"NbCl5": {"spin": "singlet", "reacting_bonds": ["Nb–Cl 2.30 Å, order 1.13"], "charges_e": ["Nb +0.74"], "dipole_D": 0.02, "symmetry_number": 6}, "SiH4": {"spin": "singlet", "reacting_bonds": ["H–Si 1.48 Å, order 0.96"], "dipole_D": 0.0, "symmetry_number": 12}, "Nb(SiH3)Cl4": {"spin": "singlet", "reacting_bonds": ["Nb–Si 2.59 Å, order 0.95"], "charges_e": ["Nb +0.63"], "dipole_D": 0.5, "symmetry_number": 1}, "HCl": {"spin": "singlet", "reacting_bonds": ["H–Cl 1.28 Å, order 0.99"], "dipole_D": 1.26, "symmetry_number": 1}}, "reaction_enthalpy_at_298_K_kJ_mol": {"ωB97M-V": 84.2, "PW6B95-D3(BJ)": 91.0, "PBE0-D3(BJ)": 85.9, "r²SCAN-D4": 106.7, "CCSD(T)": 89.3, "range": "22.5 kJ/mol, 25% of their mean size", "signs": "agree"}, "of_which_zero_point_kJ_mol": -1.6, "reaction_entropy_at_298_K_J_mol_K": 22.0, "ωB97M-V_reaction_free_energy_at_1_bar_kJ_mol": {"100 °C": 76.1, "200 °C": 73.9, "300 °C": 71.6, "400 °C": 69.2}, "paths": [{"whole_spin": "singlet", "tries": 192, "path": "The lowest found. A lower one may exist.", "stages": [{"saddle_between": "the reactants' complex and the products' complex, by descents in DFT", "imaginary_mode_cm-1": "270i", "enthalpy_over_the_free_reactants_at_298_K_kJ_mol": {"ωB97M-V": 122.6, "PW6B95-D3(BJ)": 112.9, "PBE0-D3(BJ)": 103.0, "r²SCAN-D4": 114.6, "CCSD(T)": 122.1, "range": "19.6 kJ/mol, 17% of their mean size", "signs": "agree"}, "of_which_zero_point_kJ_mol": -1.0, "entropy_at_298_K_J_mol_K": -137.5, "parting": ["Nb–Cl 2.77 Å, order 0.49", "H–Si 1.93 Å, order 0.17"], "forming": ["Nb–Si 2.66 Å, order 0.82", "H–Cl 1.42 Å, order 0.60"], "other_bonds_between_the_two": ["Nb–H 2.16 Å, order 0.13"], "charge_on_the_first_reactants_atoms_e": -0.04, "structure_Å": "Nb 0.00 0.00 0.00; Cl 1.01 1.59 -1.31; Cl -2.22 0.32 -1.63; Cl 1.73 -0.18 1.44; Cl -0.77 -2.13 0.39; Cl -1.41 1.25 1.26; Si 0.64 -1.32 -2.22; H 1.82 -1.47 -1.31; H 0.04 -2.64 -2.52; H 1.02 -0.59 -3.45; H -1.00 -0.37 -1.88"}]}], "rates": {"°C": [100, 200, 300, 400], "log10_rate_constant_cm3_per_molecule_and_s": {"ωB97M-V": [-30.7, -26.9, -24.4, -22.5], "PW6B95-D3(BJ)": [-29.4, -25.8, -23.5, -21.8], "PBE0-D3(BJ)": [-28.0, -24.7, -22.6, -21.0], "r²SCAN-D4": [-29.6, -26.0, -23.6, -21.9], "CCSD(T)": [-30.7, -26.8, -24.3, -22.5], "range": [2.7, 2.2, 1.8, 1.5]}, "ωB97M-V_log10_chance_per_collision": [-21.4, -17.6, -15.1, -13.3], "ωB97M-V_limited_at_300_°C_by": "a saddle", "ωB97M-V_tunnelling_factor_at_the_highest_saddle": [1.0, 1.0, 1.0, 1.0]}, "run_times": ["search over shapes, conformers and spins, with the learned potential OrbMol-v2, 4 runs (2 to 9 atoms): 10 to 23 s each on 4 vCPUs (AMD EPYC, Intel Xeon).", "ωB97X-D3(BJ) relaxations and vibrations, and single points in four functionals, in PySCF, 2 runs (6 to 9 atoms): 462 to 677 s each on 8 vCPUs (AMD EPYC, Intel Xeon).", "ωB97X-D3(BJ) relaxations and vibrations, and single points in four functionals, in PySCF, 2 runs (2 to 5 atoms): 8 to 24 s each on 4 vCPUs (AMD EPYC).", "search for a reaction's path, with the learned potential OrbMol-v2, 2 runs (11 atoms): 170 to 269 s each on 16 vCPUs (AMD EPYC, Intel Xeon).", "ωB97X-D3(BJ) saddle search and vibrations, and single points in four functionals, in PySCF (11 atoms): 3,723 s on 8 vCPUs (AMD EPYC).", "CCSD(T) in a triple-zeta basis, and MP2 in that and a quadruple-zeta one, in PySCF, 3 runs (6 to 11 atoms): 583 to 2,187 s each on 16 vCPUs (AMD EPYC, Intel Xeon).", "CCSD(T) in a triple-zeta basis, and MP2 in that and a quadruple-zeta one, in PySCF, 2 runs (2 to 5 atoms): 4 to 38 s each on 4 vCPUs (AMD EPYC)."]}